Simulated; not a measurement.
{"material": "P2₁3 CoSi(100) on Pa-3 RuSe₂(100)", "family": "metals on semiconductors and insulators", "design": {"substrate": "RuSe2", "film": "CoSi", "fit": 1}, "method": "One abrupt interface between two stoichiometric slabs in vacuum, at 0 K, with the film strained to the substrate. Indices are on the axes of each space group's standard setting. Each crystal was relaxed beforehand in r²SCAN+rVV10 in VASP. The learned potential PET-MAD ranked its faces and endings, and with D3 chose the arrangement, and but for magnetic metals and some other magnets set the film's thinning and inner displacements and each slab's far face, which DFT holds as they are. r²SCAN+rVV10 in our DFT code (PAW, 480 eV, dipole correction) relaxed up to 6 Å on each side of the interface, and the same atoms of each slab alone, for up to three pairs of endings. The values are those of the pair with the highest work of separation less the cost of its two cuts, which is the potential's less what the bare slabs gain in DFT. Band edges are those of the unstrained bulk crystals in HSE06, plus any spin–orbit shift from r²SCAN in VASP, lined up by the atoms' potentials in each slab's middle, and followed to the interface along any field there.", "check_against_measurements": {"summary": "The barriers were compared with published measurements on 249 pairs, whatever face was measured and with a pair's two barriers related by its measured gap, and were 0.45 eV off for electrons and 0.53 for holes (root mean square), with the largest misses on wide gaps. Their differences between two substrates under one metal beat predicting none, though for electrons only narrowly without the gaps of over 5 eV, but those between two metals on one substrate didn't: they were 0.44 eV off against 0.38, though 70% of those measured at 0.2 eV or more had the right sign. The works were compared with those of 62 pairs, mostly from liquid drops on ceramics or glass and then raised by 28% (the median by which the solid metals' calculated surface energies exceed their liquids' measured surface tensions), and were 0.76 J/m² too high on average, most of all on nitrides, SiC and diamond, and their differences were worse than predicting none (1.04 against 0.54 J/m²). The dipole is unchecked. Where two metals' barriers were calculated to differ by 0.65 eV or more, the measured difference was typically a third of that, so a ranking of metals is the calculation's, and may not hold in real contacts. The 25 electron barriers that were calculated at 0.6 eV or less, with 1.5 eV or more for holes, were 0.5 eV too low on average. About a fifth of the library was added after this comparison: most of its magnets, ordered alloys and semimetals, every crystal of over 24 atoms, and those with Pr, Nd or a noble gas. Eleven electron barriers with those metals, seven of them Cr's, were then 0.77 eV off, or 0.43 without Cr on BN, which was 2.2 eV too low. Three more were stopped unfinished.", "properties": {"electron barrier": {"bar": "missed, with an error in a change of substrate of 0.63 eV, against a bar of 0.40 and 1.31 for predicting no change", "least_change_taken_as_resolved": "0.65 eV"}, "hole barrier": {"bar": "missed, with an error in a change of substrate of 0.80 eV, against a bar of 0.40 and 1.71 for predicting no change", "least_change_taken_as_resolved": "0.8 eV"}}, "failed": {"a barrier's change between two metals on one substrate": "an error of 0.44 eV, against a bar of 0.40 and 0.38 for predicting no change", "work of separation": "an error in a change of 1.04 J/m², against a bar of 0.45 and 0.54 for predicting no change"}}, "known_limit": "Against measurements of liquid metals on crystals with a gap, this method's works of separation did worse than predicting no change. They are those of ideal, clean faces, and can be many times the measured ones, above all on diamond, SiC and nitrides.", "warnings": ["Nothing tests how far the two crystals would react in time, or whether this interface could be grown. Other faces, endings or oxygen contents can give very different values."], "caution": "Some of these results are doubtful; see the notes after them.", "substrate": {"formula": "RuSe2", "space_group": "Pa-3", "lattice_lengths_A": [5.957, 5.957, 5.957], "face": "(100)", "cells_in_the_ending": 1, "outer_planes_before_relaxing": "Se₂, Ru₂ at 0.7 Å, Se₂ at 1.4 Å, Se₂ at 3.0 Å", "on_the_relaxed_bare_face": "each element's outermost atom lies at a depth of 0.0 Å for Se and 0.8 Å for Ru", "hse06_gap_eV": 1.23, "r2scan_rvv10_gap_without_spin_orbit_coupling_eV": 0.47, "spin_orbit_coupling_included": true, "bare_ionisation_energy_eV": 5.94, "bare_electron_affinity_eV": 4.71}, "film": {"formula": "CoSi", "space_group": "P2_13", "lattice_lengths_A": [4.376, 4.376, 4.376], "face": "(100)", "cells_in_the_ending": 1, "outer_planes_before_relaxing": "CoSi, CoSi at 0.9 Å, CoSi at 2.2 Å", "on_the_relaxed_bare_face": "each element's outermost atom lies at a depth of 0.0 Å for Si and 0.0 Å for Co", "note": "The lattice lengths are the unstrained crystal's, and the bare levels the strained film's.", "bare_work_function_eV": 4.62}, "fit": "2 cells of CoSi(100) on 1 of RuSe₂(100), with [011] along [010], in 35.5 Å² and 96 atoms; the film is strained by −3.7% and −3.7% in the plane and +3.6% along its normal", "values": {"electron_barrier_eV": -0.15, "hole_barrier_eV": 1.38, "work_of_separation_J_per_m2": 2.39, "shortest_distance_across_A": 2.18, "interface_dipole_eV": 0.06}, "standard_errors": {"electron_barrier_eV": 0.2, "hole_barrier_eV": 0.2, "interface_dipole_eV": 0.2}, "definitions": {"electron_barrier_eV": "The substrate's conduction edge less the Fermi level.", "hole_barrier_eV": "The Fermi level less the substrate's valence edge.", "work_of_separation_J_per_m2": "The energy to part the interface into two relaxed slabs, with the film still strained.", "shortest_distance_across_A": "The shortest distance between an atom of the substrate and one of the film.", "interface_dipole_eV": "How far joining raises the film's levels against the substrate's, from where a common vacuum level puts them.", "standard_errors": "Rough allowances for tied endings, a field in a slab, charge in r²SCAN's bands or a semimetal's gap on the k-mesh. They aren't statistical, and leave out the method's own error."}, "search": ["the learned potential PET-MAD, with D3's dispersion, relaxed 32 placings, and has a work of separation of 2.46 J/m² for this one", "RuSe₂ ends, before relaxing and in one cell of its face, in Se₂, Ru₂ at 0.7 Å, Se₂ at 1.4 Å, Se₂ at 3.0 Å", "CoSi ends, before relaxing and in one cell of its face, in CoSi, CoSi at 0.9 Å, CoSi at 2.2 Å", "CoSi is chiral, and the search may have laid it in either hand"], "other_endings": [], "bonding": "shortest distance across 2.18 Å (Co–Se, the film's atom first); contacts within 1.17 times their covalent radii and 0.7 Å of both atoms' shortest: Co–Se 5.6 per nm² at 2.18–2.23 Å, Si–Ru 5.6 per nm² at 2.48–2.63 Å, Si–Se 2.8 per nm² at 2.60 Å, Co–Ru 5.6 per nm² at 2.84–2.87 Å", "structure": {"cell_A": [[5.957, 0.0, 0.0], [0.0, 5.957, 0.0], [0.0, 0.0, 50.4]], "symbols": "Se Se Ru Ru Se Se Se Se Ru Ru Se Se Se Se Ru Ru Se Se Se Se Ru Ru Se Se Se Se Ru Ru Se Se Se Se Ru Ru Se Se Se Se Ru Ru Se Se Se Se Ru Ru Se Se Co Si Si Co Co Si Si Co Co Si Si Co Co Si Si Co Co Si Si Co Co Si Si Co Co Si Si Co Co Si Si Co Co Si Si Co Co Si Si Co Co Si Si Co Co Si Si Co", "substrate_atoms": 48, "positions_from_the_learned_potential_A": [[3.71, 3.69, 7.13], [5.23, 0.7, 7.14], [5.89, 2.89, 7.96], [3.05, 5.87, 7.96], [2.26, 2.22, 8.47], [0.72, 5.19, 8.47], [3.7, 5.23, 10.1], [5.24, 2.26, 10.1], [0.0, 0.01, 10.8], [2.98, 2.98, 10.8], [2.25, 0.73, 11.51], [0.73, 3.71, 11.51], [3.69, 3.69, 13.07], [5.24, 0.71, 13.07], [0.0, 2.98, 13.78], [2.98, 0.0, 13.78], [2.26, 2.26, 14.5], [0.71, 5.24, 14.5], [3.69, 5.24, 16.05], [5.24, 2.26, 16.05], [0.0, 0.0, 16.76], [2.98, 2.98, 16.76], [2.26, 0.71, 17.47], [0.71, 3.69, 17.47], [3.69, 3.69, 19.02], [5.24, 0.71, 19.02], [0.0, 2.98, 19.74], [2.98, 0.0, 19.74], [2.26, 2.26, 20.45], [0.71, 5.24, 20.45], [3.69, 5.24, 22.0], [5.24, 2.26, 22.0], [0.0, 0.0, 22.72], [2.98, 2.98, 22.72], [2.26, 0.71, 23.43], [0.71, 3.69, 23.43], [3.7, 3.7, 24.98], [5.24, 0.73, 24.98], [5.95, 2.98, 25.71], [2.99, 5.96, 25.71], [2.27, 2.29, 26.38], [0.72, 5.26, 26.39], [3.76, 5.18, 27.99], [5.22, 2.22, 28.03], [0.04, 5.91, 28.68], [2.97, 2.95, 28.73], [2.25, 0.76, 29.18], [0.75, 3.75, 29.27], [3.57, 5.36, 43.19], [1.51, 4.44, 43.27], [2.12, 0.92, 42.54], [2.99, 2.98, 42.3], [2.08, 5.11, 41.01], [1.16, 2.99, 41.03], [3.58, 3.57, 40.17], [5.7, 4.49, 40.09], [3.59, 5.36, 38.81], [1.53, 4.5, 38.76], [2.11, 0.94, 37.93], [2.96, 3.01, 37.87], [2.08, 5.12, 36.56], [1.17, 2.99, 36.5], [3.57, 3.57, 35.67], [5.69, 4.49, 35.62], [3.59, 5.35, 34.34], [1.52, 4.51, 34.26], [2.11, 0.96, 33.42], [2.96, 3.01, 33.38], [2.12, 5.12, 32.16], [1.18, 2.98, 32.01], [3.64, 3.63, 31.02], [5.77, 4.5, 31.15], [0.59, 2.38, 43.19], [4.48, 1.46, 43.27], [5.1, 3.9, 42.54], [0.01, 0.0, 42.3], [5.06, 2.13, 41.01], [4.14, 0.01, 41.03], [0.6, 0.6, 40.17], [2.72, 1.51, 40.09], [0.61, 2.38, 38.81], [4.51, 1.52, 38.76], [5.09, 3.92, 37.93], [5.94, 0.03, 37.87], [5.06, 2.14, 36.56], [4.15, 0.02, 36.5], [0.59, 0.59, 35.67], [2.71, 1.51, 35.63], [0.61, 2.38, 34.34], [4.5, 1.52, 34.26], [5.08, 3.95, 33.41], [5.93, 0.03, 33.39], [5.07, 2.14, 32.16], [4.17, 5.95, 31.9], [0.54, 0.68, 31.14], [2.73, 1.53, 31.18]], "relaxed_positions_A": [[3.71, 3.69, 7.13], [5.23, 0.7, 7.14], [5.89, 2.89, 7.96], [3.05, 5.87, 7.96], [2.26, 2.22, 8.47], [0.72, 5.19, 8.47], [3.7, 5.23, 10.1], [5.24, 2.26, 10.1], [0.0, 0.01, 10.8], [2.98, 2.98, 10.8], [2.25, 0.73, 11.51], [0.73, 3.71, 11.51], [3.69, 3.69, 13.07], [5.24, 0.71, 13.07], [0.0, 2.98, 13.78], [2.98, 0.0, 13.78], [2.26, 2.26, 14.5], [0.71, 5.24, 14.5], [3.69, 5.24, 16.05], [5.24, 2.26, 16.05], [0.0, 0.0, 16.76], [2.98, 2.98, 16.76], [2.26, 0.71, 17.47], [0.71, 3.69, 17.47], [3.69, 3.69, 19.02], [5.24, 0.71, 19.02], [0.0, 2.98, 19.74], [2.98, 0.0, 19.74], [2.26, 2.26, 20.45], [0.71, 5.24, 20.45], [3.69, 5.24, 22.0], [5.24, 2.26, 22.0], [0.0, 0.0, 22.72], [2.98, 2.98, 22.72], [2.26, 0.71, 23.43], [0.71, 3.69, 23.43], [3.7, 3.7, 24.97], [5.24, 0.73, 24.97], [5.95, 2.98, 25.69], [2.99, 5.95, 25.69], [2.27, 2.28, 26.37], [0.72, 5.26, 26.38], [3.78, 5.19, 27.96], [5.21, 2.24, 28.01], [0.04, 5.93, 28.67], [2.97, 2.96, 28.73], [2.24, 0.77, 29.19], [0.75, 3.76, 29.27], [3.56, 5.34, 43.24], [1.5, 4.42, 43.31], [2.11, 0.9, 42.59], [2.99, 2.97, 42.35], [2.08, 5.1, 41.06], [1.16, 2.98, 41.08], [3.57, 3.56, 40.22], [5.69, 4.47, 40.14], [3.59, 5.35, 38.85], [1.53, 4.49, 38.81], [2.1, 0.93, 37.98], [2.95, 2.99, 37.92], [2.08, 5.1, 36.6], [1.17, 2.98, 36.55], [3.57, 3.56, 35.71], [5.68, 4.48, 35.66], [3.59, 5.34, 34.35], [1.52, 4.49, 34.28], [2.11, 0.95, 33.45], [2.96, 3.01, 33.36], [2.11, 5.13, 32.15], [1.17, 2.98, 32.02], [3.64, 3.65, 31.01], [5.77, 4.52, 31.16], [0.58, 2.36, 43.24], [4.48, 1.45, 43.31], [5.09, 3.88, 42.59], [0.01, -0.01, 42.35], [5.06, 2.12, 41.06], [4.14, -0.0, 41.08], [0.59, 0.58, 40.22], [2.72, 1.49, 40.14], [0.61, 2.37, 38.85], [4.51, 1.51, 38.81], [5.08, 3.9, 37.98], [5.93, 0.01, 37.92], [5.06, 2.12, 36.6], [4.15, 0.0, 36.55], [0.59, 0.58, 35.71], [2.71, 1.5, 35.66], [0.61, 2.37, 34.35], [4.49, 1.51, 34.28], [5.07, 3.94, 33.43], [5.94, 0.02, 33.38], [5.05, 2.14, 32.15], [4.16, 5.95, 31.91], [0.54, 0.69, 31.15], [2.73, 1.54, 31.17]], "largest_force_eV_per_A": 0.022}, "notes_on_the_results": {"warnings": ["The Fermi level has reached r²SCAN's own conduction band, whose carriers hold it back, so the barriers are less sure. The edges are read just behind the relaxed atoms.", "A negative barrier's size isn't reliable, since the edges were corrected after the charge had settled, and the k-mesh misses the band's extremum. It means that there is little or no barrier, and that the other is about the gap."]}, "run_times": ["structure search with the learned potential PET-MAD and D3 (96 atoms): 172 s on 16 vCPUs (AMD EPYC).", "r²SCAN+rVV10 potentials and edges of a bulk crystal in our DFT code (12 atoms): 6 s on 16 vCPUs (AMD EPYC).", "HSE06 band edges of a bulk crystal in our DFT code (12 atoms): 13 s on 16 vCPUs (AMD EPYC).", "r²SCAN+rVV10 relaxation of a slab in our DFT code, 3 runs (48 to 96 atoms): 76 to 323 s each on 16 vCPUs (AMD EPYC).", "r²SCAN+rVV10 single point of a slab in our DFT code, 3 runs (48 to 96 atoms): 44 to 240 s each on 16 vCPUs (AMD EPYC)."]}